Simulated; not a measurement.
{"property": "nucleation of a metal on a surface: a small cluster, flat against heaped", "metal": "Ta", "atoms": 4, "substrate": "bare β-Mo₂N(001)", "series": ["Ta clusters on bare β-Mo₂N(001), by the number of atoms", "Clusters of 4 atoms on bare β-Mo₂N(001), by the metal", "Clusters of 4 Ta atoms, by the substrate"], "slab": "The slab was cut from the bulk crystal, with 4 atomic layers. The lowest 2 are held at the bulk's places. Its cell has 96 atoms. In r²SCAN+rVV10 this slab is slightly lower with weak magnetic moments, which may be an artefact of the functional.", "method": "Plane-wave PAW DFT, with a dipole correction, a 3×3 k-mesh and 0.15 eV of Gaussian smearing, from which the energies are extrapolated to none. PBEsol (cutoff 510 eV) chose the structures. r²SCAN+rVV10 (510 eV) and RPBE (510 eV) relaxed those again wherever they give a value, with no wider search. All are on r²SCAN+rVV10's lattice. In the DFT code each final energy had a search for lower electronic states with collinear spins, which doesn't try every magnetic order. There is no spin–orbit, zero-point or thermal term, and no vibrations were calculated. The free atom is in each method's lowest state, which needn't be the real atom's.", "search": "The learned potentials PET-MAD-S v1.6.0 and PET-OMat-S v1.0.0 (with D3) and a third one relaxed 450 random, grown and altered starts, and any that split or came within 4.3 Å of its periodic image was dropped. PBEsol at 450 eV on a 2×2 k-mesh shifted off Γ began to relax 20 of their low structures, and went on with 9, of which 3 had the full settings. A potential also chose some of the relaxations' steps, but every structure here ends on DFT's own forces (at most 0.06 eV/Å, or 0.08 in the other relaxed methods).", "definitions": "A cluster is heaped if an atom sits on top of others, or stands over 1.2 Å above one and clearly further from the slab, so an upright one counts. Any other is called flat, and can be tilted, puckered or even three-dimensional. Either may be a saddle. One under which a bond of the slab has parted counts apart, as reacted. Reactions, alloying and defects weren't searched for. But for their difference, the energies are of the lower of flat and heaped, and a positive binding is a gain.", "known_errors": "This method missed our own marks against measurements. In r²SCAN+rVV10, dimers' binding on metals had a median error of 47% (0.09 eV; always guessing the measured median gives 34%), too strong in 6 of 14, with the right sign in 10 of 11 changes over 0.1 eV. Lone atoms' binding, nearly all on metals, had a median error of 26% (0.53 eV; always guessing the measured median gives 15%), too strong in 21 of 26, with the right sign in 48 of 62 changes over 0.1 eV. Whether the flat cluster of six is the lower gave the observed wetting in 50 of 59 pairs, and wrongly said 'wets' in 9 and 'does not wet' in 0, while guessing that metals alone are wetted gets 50. No nitride, silica or passivated face was among these. A search of twice the effort from another seed, on 25 random pairs of this sort, ended over 0.1 eV lower for 8 of 129 structures and as much higher for 1 (by at most 1.2 eV, or 11% of that one's binding against free atoms). It found 6 forms that the first hadn't, and missed 3. With a denser mesh (and a metal one layer thicker) or a wider sheet, the binding per atom of 12 clusters of four against free atoms moved by at most 0.09 eV (2%). Heaped less flat moved by at most 0.11 eV (10% of its mean size), but for one case whose new search missed the lowest heap, by 2.0 eV.", "doubts": ["Some of these results are doubtful; see the notes after them."], "energies_eV": {"heaped less flat, for the whole cluster (positive if flat is lower)": {"PBEsol": 2.45, "r²SCAN+rVV10": 2.29, "RPBE": 1.81}, "binding per atom, against lone adatoms": {"PBEsol": 0.69, "r²SCAN+rVV10": 0.83, "RPBE": 0.8}, "binding of the last atom, against a lone adatom": {"PBEsol": 1.54, "r²SCAN+rVV10": 1.8, "RPBE": 1.62}, "energy per atom over the bulk metal": {"PBEsol": 1.18, "r²SCAN+rVV10": 1.19, "RPBE": 1.28}, "binding per atom, against free atoms": {"PBEsol": 7.75, "r²SCAN+rVV10": 7.12, "RPBE": 6.2}, "binding against two clusters, of 2 and 2 atoms": {"PBEsol": 1.89, "r²SCAN+rVV10": 2.15, "RPBE": 2.08}}, "agreement_on_the_sign": {"heaped less flat, for the whole cluster (positive if flat is lower)": "all 3 methods agree", "binding per atom, against lone adatoms": "all 3 methods agree"}, "reacted_over_the_lowest_intact_in_PBEsol_eV": -0.87, "structures_in_PBEsol": {"surface_cell_ang": [[12.01, 0.0], [0.0, 12.01]], "flat": {"shape": "planar", "raised_atoms": 0, "distances_between_neighbours_ang": [2.69, 2.69, 2.69, 2.69, 3.29], "each_atom's_nearest_in_the_slab_ang": ["Mo 2.56, Mo 2.75, Mo 2.75", "Mo 2.56, Mo 2.75, Mo 2.75", "N 1.98", "N 1.98"], "heights_over_the_clean_slab's_highest_atom_but_H_ang": [1.54, 1.54, 1.61, 1.61], "largest_move_of_a_slab_atom_but_H_ang": 0.38, "bader_charge_e": 1.2, "atoms'_Hirshfeld_moments_muB": [0.0, 0.0, 0.0, 0.0], "moment_of_the_cell_muB": 0.0, "work_function_eV": 3.66, "binding_within_the_cluster_lifted_off_and_frozen_eV": 14.88, "binding_of_that_frozen_cluster_to_the_slab_eV": 16.14, "distance_to_its_periodic_image_ang": 9.3, "atoms_from_its_middle_ang": ["Ta -1.16 -1.16 -0.03", "Ta 1.16 1.16 -0.04", "Ta -1.51 1.51 0.04", "Ta 1.51 -1.51 0.03"], "nearest_slab_atoms_ang": ["N -1.56 1.56 -1.95", "N 1.56 -1.56 -1.95", "Mo 0.00 0.00 -1.99", "Mo 3.02 0.11 -1.78", "Mo 0.11 3.02 -1.78", "Mo -0.11 -3.02 -1.78", "Mo -3.02 -0.11 -1.78", "Mo 3.05 -3.06 -1.93", "Mo -3.06 3.05 -1.93", "Mo 2.96 2.96 -1.86", "Mo -2.96 -2.96 -1.86"]}, "heaped": {"shape": "three-dimensional", "raised_atoms": 1, "distances_between_neighbours_ang": [2.56, 2.62, 2.62, 2.78, 2.78, 2.97], "each_atom's_nearest_in_the_slab_ang": ["Mo 2.69, Mo 2.80, Mo 2.80", "N 2.08", "N 2.08", "Mo 4.18"], "heights_over_the_clean_slab's_highest_atom_but_H_ang": [1.63, 1.7, 1.71, 3.7], "largest_move_of_a_slab_atom_but_H_ang": 0.26, "bader_charge_e": 1.2, "atoms'_Hirshfeld_moments_muB": [0.1, 0.2, 0.2, 1.0], "moment_of_the_cell_muB": 1.7, "work_function_eV": 3.76, "binding_within_the_cluster_lifted_off_and_frozen_eV": 18.02, "binding_of_that_frozen_cluster_to_the_slab_eV": 10.55, "distance_to_its_periodic_image_ang": 9.3, "atoms_from_its_middle_ang": ["Ta -1.10 -1.10 -0.55", "Ta -0.49 1.61 -0.48", "Ta 1.61 -0.48 -0.48", "Ta -0.03 -0.03 1.51"], "nearest_slab_atoms_ang": ["N -0.96 2.19 -2.42", "N 2.19 -0.96 -2.42", "Mo 0.60 0.60 -2.57", "Mo -2.42 -2.42 -2.49", "Mo -2.43 0.53 -2.41", "Mo 0.53 -2.43 -2.41", "Mo 0.69 3.67 -2.43", "Mo 3.67 0.70 -2.43", "N -3.98 -0.91 -2.19", "N -0.91 -3.98 -2.19"]}, "reacted": {"shape": "planar", "distances_between_neighbours_ang": [2.64, 2.69, 3.01, 3.06, 3.34], "each_atom's_nearest_in_the_slab_ang": ["Mo 2.59, Mo 2.60, Mo 2.68, Mo 2.94", "N 1.96", "N 2.04", "N 1.90"], "heights_over_the_clean_slab's_highest_atom_but_H_ang": [1.32, 1.21, 1.68, 1.54], "slab_bonds_parted": {"Mo–N": 4}, "largest_move_of_a_slab_atom_but_H_ang": 2.69, "bader_charge_e": 2.14, "atoms'_Hirshfeld_moments_muB": [0.0, 0.0, 0.0, 0.0], "moment_of_the_cell_muB": 0.0, "work_function_eV": 3.94, "distance_to_its_periodic_image_ang": 9.0, "atoms_from_its_middle_ang": ["Ta -1.73 -1.51 -0.12", "Ta 1.32 -1.25 -0.23", "Ta -1.08 1.02 0.24", "Ta 1.50 1.74 0.10"], "nearest_slab_atoms_ang": ["N 2.49 0.16 0.46", "N -1.80 1.81 -1.50", "Mo -0.11 0.17 -1.89", "Mo -3.21 -2.88 -1.75", "Mo -0.28 -3.00 -1.69", "Mo -3.20 0.11 -1.67", "Mo 2.98 0.27 -1.68", "Mo 2.85 3.15 -1.75", "Mo 2.84 -2.88 -1.85", "Mo -0.12 3.20 -1.68", "Mo 1.43 -1.42 -3.48", "N -1.71 -4.50 -1.45", "N -4.75 -1.38 -1.47", "N 1.38 4.73 -1.45", "Mo -1.71 -1.43 -3.50", "N 4.49 1.73 -1.50"]}}, "lone_adatom": {"binding_against_the_free_atom_eV": {"PBEsol": 7.07, "r²SCAN+rVV10": 6.28, "RPBE": 5.4}, "in_PBEsol": {"each_atom's_nearest_in_the_slab_ang": ["Mo 2.55, Mo 2.55, Mo 2.57, Mo 2.58"], "heights_over_the_clean_slab's_highest_atom_but_H_ang": [1.17], "largest_move_of_a_slab_atom_but_H_ang": 0.11, "bader_charge_e": 0.26, "atoms'_Hirshfeld_moments_muB": [0.0], "moment_of_the_cell_muB": 0.0, "work_function_eV": 3.76}}, "free_atom's_unpaired_electrons": {"PBEsol": 3.0, "r²SCAN+rVV10": 3.0, "RPBE": 3.0}, "bulk_metal_cohesive_energy_eV": {"PBEsol": 8.93, "r²SCAN+rVV10": 8.3, "RPBE": 7.48}, "clean_slab_in_PBEsol": {"work_function_eV": 3.91}, "other_runs": "Those of the lone adatom, the clean slab and the other references are in this pair's record of two atoms, and each smaller cluster's in its own.", "notes_on_the_results": {"doubts": ["With 2, 3 and 4 Ta a reacted structure lies lower in PBEsol, so the intact ones that the energies use are only metastable.", "The clean slab is magnetic in r²SCAN+rVV10, which may be an artefact, and the energies there include whatever of that magnetism the metal quenches."]}, "run_times": ["relaxations with a learned potential, and not DFT, 5 runs (100 atoms): 1 to 9 s each on one shared H100.", "search for a cluster's structures on the learned potential PET-MAD-S v1.6.0 (100 atoms): 557 s on 8 vCPUs (AMD EPYC).", "search for a cluster's structures on the learned potential PET-OMat-S v1.0.0 (100 atoms): 490 s on 8 vCPUs (AMD EPYC).", "PBEsol points of a first look at a cluster, in the DFT code, 9 runs (100 atoms): 101 to 229 s each on 8 vCPUs (AMD EPYC, AMD EPYC 9755, Intel Xeon).", "PBEsol points of a first look at a cluster (first steps chosen on PET-MAD-S v1.6.0, corrected to them), in the DFT code, 7 runs (100 atoms): 112 to 248 s each on 8 vCPUs (AMD EPYC, AMD EPYC 9755, Intel Xeon).", "PBEsol points of a first look at a cluster (first steps chosen on PET-OMat-S v1.0.0, corrected to them), in the DFT code, 4 runs (100 atoms): 164 to 693 s each on 8 vCPUs (AMD EPYC 9755, Intel Xeon).", "PBEsol points that relax a cluster (first steps chosen on PET-MAD-S v1.6.0, corrected to them), in the DFT code, 4 runs (100 atoms): 178 to 720 s each on 8 vCPUs (AMD EPYC, Intel Xeon).", "PBEsol points that relax a cluster (first steps chosen on PET-OMat-S v1.0.0, corrected to them), in the DFT code, 3 runs (100 atoms): 137 to 520 s each on 8 vCPUs (AMD EPYC, AMD EPYC 9755, Intel Xeon).", "PBEsol points that relax a cluster, in the DFT code, 2 runs (100 atoms): 138 to 194 s each on 8 vCPUs (AMD EPYC).", "PBEsol points that relax a cluster, with the search for lower states (first steps chosen on PET-MAD-S v1.6.0, corrected to them), in the DFT code (100 atoms): 617 s on 32 vCPUs (AMD EPYC).", "PBEsol points that relax a cluster, with the search for lower states (first steps chosen on PET-OMat-S v1.0.0, corrected to them), in the DFT code, 2 runs (100 atoms): 817 to 3,324 s each on 32 vCPUs (AMD EPYC 9755, Intel Xeon).", "r²SCAN+rVV10 points that relax a cluster, with the search for lower states (first steps chosen on PET-MAD-S v1.6.0, corrected to them), in the DFT code (100 atoms): 2,185 s on 32 vCPUs (AMD EPYC).", "RPBE points that relax a cluster, with the search for lower states (first steps chosen on PET-MAD-S v1.6.0, corrected to them), in the DFT code (100 atoms): 2,262 s on 32 vCPUs (AMD EPYC 9755).", "PBEsol single points of a cluster lifted off its slab, with the search for lower states, in the DFT code, 2 runs (4 atoms): 57 to 78 s each on 8 vCPUs (AMD EPYC).", "r²SCAN+rVV10 points that relax a cluster, with the search for lower states (first steps chosen on PET-OMat-S v1.0.0, corrected to them), in the DFT code (100 atoms): 3,793 s on 32 vCPUs (Intel Xeon).", "RPBE points that relax a cluster, with the search for lower states (first steps chosen on PET-OMat-S v1.0.0, corrected to them), in the DFT code (100 atoms): 1,476 s on 32 vCPUs (AMD EPYC 9755)."]}